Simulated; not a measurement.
{"series": "Competing phases: a (110) superlattice of perovskite SrTiO₃ and SrHfO₃, stress-free", "what_changes": "the number of planes of each", "about": "These values are gathered from the members' own records, and the series may have further members that aren't given here. A pair of members is compared in the methods that have both. The methods disagree on it if two put it in opposite orders, each by more than any stated margin, and it's otherwise too close to tell if one is within that margin. Signs are counted likewise. A percentage is null where the mean size is within the margin. Agreement between methods doesn't show that they're right.", "quantities": [{"quantity": "its energy over the compounds into which it could split, in meV per formula unit", "methods_and_checks": ["DFT in VASP at 0 K, in small ordered cells, from structures that the learned potential PET-MAD proposed. Each functional has its own relaxations, but for HSE06, which is on the r²SCAN+rVV10 structures. For such cells it has no check against measurements."], "members": [{"member": "3 and 1", "r²SCAN+rVV10": 66.9, "PBEsol": 64.5, "LDA": 74.2, "HSE06": 64.3}, {"member": "1 and 1", "r²SCAN+rVV10": 86.1, "PBEsol": 83.3, "LDA": 100.6, "HSE06": 76.3}, {"member": "2 and 2", "r²SCAN+rVV10": 74.2, "PBEsol": 69.5, "LDA": 81.4, "HSE06": 68.9}, {"member": "1 and 3", "r²SCAN+rVV10": 50.8, "PBEsol": 48.0, "LDA": 56.6, "HSE06": 44.7}], "agreement": {"margin": 1.5, "all methods": {"on_each_member's_sign": {"agree": 4, "disagree": 0}, "on_each_pair's_order": {"agree": 6, "disagree": 0}}, "PBEsol against r²SCAN+rVV10": {"on_each_member's_sign": {"agree": 4, "disagree": 0}, "on_each_pair's_order": {"agree": 6, "disagree": 0}, "mean_difference": -3.18, "mean_absolute_difference_as_percent_of_the_mean_size": 4.6, "mean_absolute_difference_in_changes_between_members_as_percent_of_their_mean_size": 6.1}, "LDA against r²SCAN+rVV10": {"on_each_member's_sign": {"agree": 4, "disagree": 0}, "on_each_pair's_order": {"agree": 6, "disagree": 0}, "mean_difference": 8.7, "mean_absolute_difference_as_percent_of_the_mean_size": 12.5, "mean_absolute_difference_in_changes_between_members_as_percent_of_their_mean_size": 23.1}, "HSE06 against r²SCAN+rVV10": {"on_each_member's_sign": {"agree": 4, "disagree": 0}, "on_each_pair's_order": {"agree": 6, "disagree": 0}, "mean_difference": -5.95, "mean_absolute_difference_as_percent_of_the_mean_size": 8.6, "mean_absolute_difference_in_changes_between_members_as_percent_of_their_mean_size": 19.8}}}]}